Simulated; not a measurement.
{"what": "One H atom of 25 eV hits a free sheet of graphene, along the normal, as an ion from a plasma would", "aimed_at": "point 1 of an evenly scattered sequence", "series": "Other records change one of the energy, the projectile, the angle, the aim and the surface.", "method": "Born–Oppenheimer dynamics on r²SCAN forces from plane-wave PAW DFT in VASP, at a cutoff of 400 eV, with the PAW files C_GW_new and H_GW, the Γ point, Gaussian smearing of 0.2 eV and no dipole correction. Our script moved the atoms by velocity Verlet, with a varying time step. The slab was relaxed in r²SCAN, to forces of 0.03 eV/Å, and starts at rest, with no thermal or zero-point motion. The H arrives as a neutral atom with 25 eV far from the surface, and stands for an ion that has been neutralised on its way in. It starts spin-polarised, and the total spin is free to change. Atoms over 7.9 Å to the side of the first contact have a weak friction, which takes up what would have spread sideways, unless the projectile has touched them or they're off their sites. Spin-polarised states are tried as atoms come loose. They're also tried every 70 steps while a bond is broken. If a trial's state is lower, and the atom or group that gains the moment is loose, that gets the difference back as motion, having been pulled back by too high a state. Otherwise the difference is lost. Whatever comes clear of the slab is taken out of the cell, and its energy is corrected for the rest of its way by calculating it and the slab apart. The run ends 60 fs after the last atom had 1 eV or was on its way out, or at a limit of time or steps. It goes on for up to 510 fs after the hardest collision while a halogen, or a projectile heavier than He, is driven in and most of the energy is potential, since it may then rebound. If a bond has changed, or the slab has gained or lost an atom, it's then relaxed with its back held, which is a sudden quench.", "surface": "The sheet has the bulk crystal's lattice, and hangs free. The cell is C₁₅₀, over 391 Å², and 0.0 Å thick.", "known_errors": "This is one trajectory, and no yield or mean. The first collision changes smoothly with the aim and the energy, but what leaves and what damage stays can change wholly with a shift of a few tenths of an Å, as a real surface's vibrations would bring. The surface is undamaged, where one under a plasma is soon disordered. The electrons stay in their ground state, so an ion's neutralisation energy and any heating of the electrons are left out. Along the part of its path that lies no more than 1 Å outside the slab, Lindhard and Scharff's formula puts the projectile's loss to them at 1.5 eV (6% of its energy), which is only a rough guide for so slow an atom. The usual cells' sizes and frictions were tested with the learned potential NEP89 and a ZBL repulsion, on 780 impacts of Ar at 25 to 75 eV on 13 surfaces, against cells of about 800 to 1,500 atoms, which for the amorphous ones were wider but no deeper. The projectile's fate was the same in 97%, and the energy that it kept differed by a mean 0.4% of the impact's. Where either cell lost an atom off its top, both lost as many in about 70%. The counts of broken bonds differed by 28% of their mean. The sheet has no substrate, which would stiffen it, and could catch or send back what passes through. This sort of impact hasn't been checked against measurements.", "doubts": ["Some of these results are doubtful; see the notes after them."], "depths": "Depths count down from the host's top, which is the highest atom of its own elements in the slab at rest, outside any loose molecule, and are negative above that. Bonds are judged by distance.", "first_atoms_near_the_line_of_flight_in_r²SCAN": [{"atom": "C", "depth_Å": 0.0, "off_the_line_by_Å": 1.1, "bonded_to": "3 C", "its_shortest_bond_Å": 1.42}, {"atom": "C", "depth_Å": 0.0, "off_the_line_by_Å": 1.11, "bonded_to": "3 C", "its_shortest_bond_Å": 1.42}, {"atom": "C", "depth_Å": 0.0, "off_the_line_by_Å": 1.46, "bonded_to": "3 C", "its_shortest_bond_Å": 1.42}, {"atom": "C", "depth_Å": 0.0, "off_the_line_by_Å": 1.48, "bonded_to": "3 C", "its_shortest_bond_Å": 1.42}], "the_hardest_collision": {"about": "The step with the greatest force on the projectile, before anything had left. Its potential energy counts from the slab at rest and the projectile far away, and is a single point in each method on r²SCAN's structures. ", "fs": 3.6, "depth_Å": -0.27, "nearest_atom": "C", "distance_Å": 1.12, "r²SCAN_force_eV_per_Å": 4.0, "the_projectile's_kinetic_energy_eV": 21.99, "potential_energy_eV": {"r²SCAN": 3.0, "r²SCAN+rVV10": 2.98, "PBEsol": 2.55, "RPBE": 3.08}, "the_methods'_spread": "0.53 eV, which is 2% of the impact's energy"}, "starting_structure": {"about": "36 atoms at and beneath the first contact, relaxed in r²SCAN. All places are in Cartesian Å, with x and y from the aim, and z from the host's top. The line of flight crosses x = y = 0 at z = 2.00.", "cell": [[-18.41, -10.629, 0.0], [0.0, -21.258, 0.0], [0.0, 0.0, 14.0]], "atoms": ["C -1.03 -0.38 0.00", "C 0.20 -1.09 0.00", "C -1.03 1.03 0.00", "C 1.43 -0.38 0.00", "C 0.20 1.74 0.00", "C 1.43 1.03 0.00", "C -2.26 -1.09 0.00", "C 0.20 -2.51 0.00", "C -2.26 1.74 0.00", "C 2.65 -1.09 0.00", "C 0.20 3.16 0.00", "C 2.65 1.74 0.00", "C -2.26 -2.51 0.00", "C -1.03 -3.22 0.00", "C -3.48 -0.38 0.00", "C 1.43 -3.22 0.00", "C -3.48 1.03 0.00", "C 2.65 -2.51 0.00", "C -2.26 3.16 0.00", "C 3.88 -0.38 0.00", "C -1.03 3.87 0.00", "C 3.88 1.03 0.00", "C 1.43 3.87 0.00", "C 2.65 3.16 0.00", "C -3.48 -3.22 0.00", "C -1.03 -4.64 0.00", "C -4.71 -1.09 0.00", "C 1.43 -4.64 0.00", "C -4.71 1.74 0.00", "C 3.88 -3.22 0.00", "C -3.48 3.87 0.00", "C 5.11 -1.09 0.00", "C -4.71 -2.51 0.00", "C 0.20 -5.35 0.00", "C -1.03 5.28 0.00", "C 5.11 1.74 0.00"]}, "notes_on_the_results": {"doubts": ["The total energy's final error, of 0.01 eV (under 1% of the impact's energy), is over a tenth of the little that the projectile lost."]}, "run_times": ["r²SCAN relaxation in VASP (150 atoms): 742 s on 32 vCPUs (AMD EPYC).", "single points of a free atom or molecule in VASP, in several spin states (r²SCAN) (1 atoms): 30 s on 16 vCPUs (AMD EPYC).", "a leg of a r²SCAN trajectory in VASP, 4 runs (151 atoms): 886 to 8,000 s each on 32 vCPUs (AMD EPYC, Intel Xeon).", "single points in VASP (r²SCAN, r²SCAN+rVV10, PBEsol, RPBE), 2 runs (150 to 151 atoms): 260 to 455 s each on 32 vCPUs (AMD EPYC, Intel Xeon).", "single points of a free atom or molecule in VASP, in several spin states (r²SCAN, r²SCAN+rVV10, PBEsol, RPBE) (1 atoms): 65 s on 16 vCPUs (AMD EPYC).", "r²SCAN single point in VASP, with Bader's charges by critic2 (150 atoms): 205 s on 32 vCPUs (AMD EPYC)."]}